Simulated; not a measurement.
{"series": "Ideal strengths of C49 HfSi2", "what_changes": "the load", "about": "These values are gathered from the members' own records, and the series may have further members that aren't given here. A pair of members is compared in the methods that have both. The methods disagree on it if two put it in opposite orders, each by more than any stated margin, and it's otherwise too close to tell if one is within that margin. Signs are counted likewise. A percentage is null where the mean size is within the margin. Agreement between methods doesn't show that they're right.", "quantities": [{"quantity": "the peak stress, in GPa", "methods_and_checks": [{"for": ["tension along [0 0 1]", "tension along [0 1 0]", "tension along [1 0 0]"], "about": "The ideal strength is the first peak of the true stress against the engineering strain, along a path that keeps the cell's periodicity and the symmetry that the load leaves. It is an upper bound for a crystal with no defects, and real ones usually fail far below it. Each functional followed its own path in VASP 6.6.1 (a patched build). On the cases calculated so far, the main method missed its check against published measurements, most of them taken from abstracts or at second hand: the limit in tension should be at least the strength of the best whiskers, nanowires and sheets, and was 2.4 times that at the median of 31 axes. But it was over 10% below in 5, mostly fcc metals along [1 1 0], whose measurements are themselves doubtful. Over all, the order was right in 84% of the pairs whose measurements differ by over 30%."}, {"for": ["shear on (0 1 0) along [0 0 1]", "shear on (0 1 0) along [1 0 0]", "shear on (1 0 0) along [0 0 1]"], "about": "The ideal strength is the first peak of the true stress against the engineering strain, along a path that keeps the cell's periodicity and the symmetry that the load leaves. It is an upper bound for a crystal with no defects, and real ones usually fail far below it. Each functional followed its own path in VASP 6.6.1 (a patched build). On the cases calculated so far, the main method missed its check against published measurements, most of them taken from abstracts or at second hand: a crystal's lowest limit in shear differed from the stress at an indenter's first pop-in by 38% (1.9 GPa) at the median of 22 crystals, and was the higher in 12, and the order was right in 83% of the pairs whose measurements differ by over 30%."}], "members": [{"member": "tension along [0 0 1]", "note": "In r²SCAN the path becomes unstable at about 10.7% strain and 18.3 GPa, which is 65% of its highest stress, by a soft phonon at Γ. Beyond that the crystal would leave this path. It may fail there, or turn into a less symmetric form that carries more, which wasn't followed.", "r2SCAN": 28.2, "PBEsol": 25.2, "RPBE": 23.4}, {"member": "tension along [0 1 0]", "r2SCAN": 18.7, "PBEsol": 19.6, "RPBE": 16.8}, {"member": "tension along [1 0 0]", "note": "In r²SCAN the path becomes unstable at about 10.2% strain and 17.1 GPa, which is 70% of its highest stress, by a soft phonon at Γ. Beyond that the crystal would leave this path. It may fail there, or turn into a less symmetric form that carries more, which wasn't followed.", "r2SCAN": 24.5, "PBEsol": 22.1, "RPBE": 20.9}, {"member": "shear on (0 1 0) along [0 0 1]", "r2SCAN": 15.5, "PBEsol": 15.2, "RPBE": 13.4}, {"member": "shear on (0 1 0) along [1 0 0]", "r2SCAN": 15.8, "PBEsol": 15.8, "RPBE": 13.9}, {"member": "shear on (1 0 0) along [0 0 1]", "note": "In r²SCAN the path becomes unstable at very roughly 10.6% strain and 12.4 GPa, which is 69% of its highest stress, by a long elastic wave that runs along about (-0.7, 0, 0.7) in x, y and z and moves the atoms along (0, -1, 0), or else by a phonon at Γ, which is imaginary in the same test. The tests place it only between 12.3 and 15.1 GPa. Beyond that the crystal would leave this path. It may fail there, or turn into a less symmetric form that carries more, which wasn't followed.", "r2SCAN": 18.0, "PBEsol": 18.6, "RPBE": 15.7}], "agreement": {"margin": 0.2, "all methods": {"on_each_member's_sign": {"agree": 6, "disagree": 0}, "on_each_pair's_order": {"agree": 15, "disagree": 0}}, "PBEsol against r2SCAN": {"on_each_member's_sign": {"agree": 6, "disagree": 0}, "on_each_pair's_order": {"agree": 15, "disagree": 0}, "mean_difference": -0.7, "mean_absolute_difference_as_percent_of_the_mean_size": 6.0, "mean_absolute_difference_in_changes_between_members_as_percent_of_their_mean_size": 31.9}, "RPBE against r2SCAN": {"on_each_member's_sign": {"agree": 6, "disagree": 0}, "on_each_pair's_order": {"agree": 15, "disagree": 0}, "mean_difference": -2.77, "mean_absolute_difference_as_percent_of_the_mean_size": 13.8, "mean_absolute_difference_in_changes_between_members_as_percent_of_their_mean_size": 21.9}}}, {"quantity": "the strain at the peak, in per cent", "methods_and_checks": [{"for": ["tension along [0 0 1]", "tension along [0 1 0]", "tension along [1 0 0]"], "about": "The ideal strength is the first peak of the true stress against the engineering strain, along a path that keeps the cell's periodicity and the symmetry that the load leaves. It is an upper bound for a crystal with no defects, and real ones usually fail far below it. Each functional followed its own path in VASP 6.6.1 (a patched build). On the cases calculated so far, the main method missed its check against published measurements, most of them taken from abstracts or at second hand: the limit in tension should be at least the strength of the best whiskers, nanowires and sheets, and was 2.4 times that at the median of 31 axes. But it was over 10% below in 5, mostly fcc metals along [1 1 0], whose measurements are themselves doubtful. Over all, the order was right in 84% of the pairs whose measurements differ by over 30%."}, {"for": ["shear on (0 1 0) along [0 0 1]", "shear on (0 1 0) along [1 0 0]", "shear on (1 0 0) along [0 0 1]"], "about": "The ideal strength is the first peak of the true stress against the engineering strain, along a path that keeps the cell's periodicity and the symmetry that the load leaves. It is an upper bound for a crystal with no defects, and real ones usually fail far below it. Each functional followed its own path in VASP 6.6.1 (a patched build). On the cases calculated so far, the main method missed its check against published measurements, most of them taken from abstracts or at second hand: a crystal's lowest limit in shear differed from the stress at an indenter's first pop-in by 38% (1.9 GPa) at the median of 22 crystals, and was the higher in 12, and the order was right in 83% of the pairs whose measurements differ by over 30%."}], "members": [{"member": "tension along [0 0 1]", "note": "In r²SCAN the path becomes unstable at about 10.7% strain and 18.3 GPa, which is 65% of its highest stress, by a soft phonon at Γ. Beyond that the crystal would leave this path. It may fail there, or turn into a less symmetric form that carries more, which wasn't followed.", "r2SCAN": 25.0, "PBEsol": 21.2, "RPBE": 22.5}, {"member": "tension along [0 1 0]", "r2SCAN": 20.0, "PBEsol": 21.4, "RPBE": 20.0}, {"member": "tension along [1 0 0]", "note": "In r²SCAN the path becomes unstable at about 10.2% strain and 17.1 GPa, which is 70% of its highest stress, by a soft phonon at Γ. Beyond that the crystal would leave this path. It may fail there, or turn into a less symmetric form that carries more, which wasn't followed.", "r2SCAN": 22.5, "PBEsol": 20.0, "RPBE": 21.0}, {"member": "shear on (0 1 0) along [0 0 1]", "r2SCAN": 17.5, "PBEsol": 19.2, "RPBE": 17.5}, {"member": "shear on (0 1 0) along [1 0 0]", "r2SCAN": 21.0, "PBEsol": 19.4, "RPBE": 21.0}, {"member": "shear on (1 0 0) along [0 0 1]", "note": "In r²SCAN the path becomes unstable at very roughly 10.6% strain and 12.4 GPa, which is 69% of its highest stress, by a long elastic wave that runs along about (-0.7, 0, 0.7) in x, y and z and moves the atoms along (0, -1, 0), or else by a phonon at Γ, which is imaginary in the same test. The tests place it only between 12.3 and 15.1 GPa. Beyond that the crystal would leave this path. It may fail there, or turn into a less symmetric form that carries more, which wasn't followed.", "r2SCAN": 24.5, "PBEsol": 24.5, "RPBE": 24.5}], "agreement": {"margin": 2.0, "all methods": {"on_each_member's_sign": {"agree": 6, "disagree": 0}, "on_each_pair's_order": {"agree": 4, "disagree": 0, "too_close_to_tell": 11}}, "PBEsol against r2SCAN": {"on_each_member's_sign": {"agree": 6, "disagree": 0}, "on_each_pair's_order": {"agree": 4, "disagree": 0, "too_close_to_tell": 11}, "mean_difference": -0.8, "mean_absolute_difference_as_percent_of_the_mean_size": 8.4, "mean_absolute_difference_in_changes_between_members_as_percent_of_their_mean_size": 77.7}, "RPBE against r2SCAN": {"on_each_member's_sign": {"agree": 6, "disagree": 0}, "on_each_pair's_order": {"agree": 8, "disagree": 0, "too_close_to_tell": 7}, "mean_difference": -0.667, "mean_absolute_difference_as_percent_of_the_mean_size": 3.1, "mean_absolute_difference_in_changes_between_members_as_percent_of_their_mean_size": 32.4}}}]}